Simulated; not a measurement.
{"material": "R-3m KSmS₂(10-14) on I-42d CuBSe₂(110)", "family": "junctions of semiconductors and insulators", "design": {"substrate": "CuBSe2", "film": "KSmS2", "fit": 1}, "method": "One abrupt interface between two stoichiometric slabs in vacuum, at 0 K, with the film strained to the substrate. Indices are on the axes of each space group's standard setting. Each crystal was relaxed beforehand in r²SCAN+rVV10 in VASP. The learned potential PET-MAD ranked its faces and endings, and with D3 chose the arrangement, and but for magnetic metals and some other magnets set the film's thinning and inner displacements and each slab's far face, which DFT holds as they are. r²SCAN+rVV10 in our DFT code (PAW, 480 eV, dipole correction) relaxed up to 6 Å on each side of the interface, and the same atoms of each slab alone, for up to three pairs of endings. The values are those of the pair with the highest work of separation less the cost of its two cuts, which is the potential's less what the bare slabs gain in DFT. Band edges are those of the unstrained bulk crystals in HSE06, plus any spin–orbit shift from r²SCAN in VASP, lined up by the atoms' potentials in each slab's middle, and followed to the interface along any field there.", "check_against_measurements": {"summary": "The valence offsets were compared with published measurements on 103 pairs, whatever face was measured, and the conduction offsets on 40, many of them derived from measured gaps. They were 0.91 and 0.93 eV off (root mean square). Half of the valence offsets were within 0.38 eV, but 19 missed by over 1 eV, and the worst by 3.9 eV. Sorted afterwards, those with a face that is said to be made neutral by a partly filled plane, or with a warning of a field, did no better than predicting no change, and those with a gap of over 6 eV were about 1.2 eV off. The work and the dipole are unchecked. About a fifth of the library was added after this comparison: most of its magnets, ordered alloys and semimetals, every crystal of over 24 atoms, and those with Pr, Nd or a noble gas.", "properties": {"valence offset": {"bar": "missed, with a mean error in a change of 0.92 eV, against a bar of 0.35 and 1.76 for predicting no change", "least_change_taken_as_resolved": "0.95 eV"}, "conduction offset": {"bar": "missed, with a mean error in a change of 0.70 eV, against a bar of 0.35 and 1.42 for predicting no change", "least_change_taken_as_resolved": "0.95 eV"}}}, "known_limit": "Where our DFT code holds a lanthanide's 4f shell in the core, it uses pslibrary's PAW files with an added f projector. That projector was set by agreement with VASP, so a repeat in VASP isn't wholly independent. Our DFT code often warns that a k-mesh, which is shifted off Γ, lacks the crystal's symmetry. For 107 bulk crystals with that warning, the HSE06 gaps were within 0.1 eV of VASP's. Its effect on the slabs is untested.", "warnings": ["The 4f electrons of Sm are held in the core, as for a trivalent atom, by pslibrary's PAW files with an added f projector that was set by agreement with VASP.", "Nothing tests how far the two crystals would react in time, or whether this interface could be grown. Other faces, endings or oxygen contents can give very different values."], "caution": "Some of these results are doubtful; see the notes after them.", "substrate": {"formula": "CuBSe2", "space_group": "I-42d", "lattice_lengths_A": [5.273, 5.273, 9.643], "face": "(110)", "cells_in_the_ending": 1, "outer_planes_before_relaxing": "CuBSe, Se at 0.3 Å, CuBSe at 2.0 Å, Se at 2.2 Å", "on_the_relaxed_bare_face": "each element's outermost atom lies at a depth of 0.0 Å for Se, 0.9 Å for Cu and 1.1 Å for B", "hse06_gap_eV": 2.34, "r2scan_rvv10_gap_without_spin_orbit_coupling_eV": 1.66, "spin_orbit_coupling_included": true, "bare_ionisation_energy_eV": 5.45, "bare_electron_affinity_eV": 3.1}, "film": {"formula": "KSmS2", "space_group": "R-3m", "lattice_lengths_A": [4.114, 4.114, 21.859], "face": "(10-14)", "cells_in_the_ending": 1, "outer_planes_before_relaxing": "KSmS, S at 0.3 Å, KSmS at 3.1 Å", "on_the_relaxed_bare_face": "each element's outermost atom lies at a depth of 0.0 Å for K, 0.0 Å for S and 0.3 Å for Sm", "note": "The lattice lengths are the unstrained crystal's, and the bare levels the strained film's.", "hse06_gap_eV": 3.09, "r2scan_rvv10_gap_without_spin_orbit_coupling_eV": 2.55, "spin_orbit_coupling_included": true, "bare_ionisation_energy_eV": 5.36, "bare_electron_affinity_eV": 2.27}, "fit": "3 cells of KSmS₂(10-14) on 3 of CuBSe₂(110), with [12-3-1] along [001], in 107.9 Å² and 204 atoms; the film is strained by +2.4% and −1.8% in the plane and +0.1% along its normal", "values": {"valence_offset_eV": -1.14, "conduction_offset_eV": -0.39, "work_of_separation_J_per_m2": 0.41, "shortest_distance_across_A": 1.82, "interface_dipole_eV": -1.23, "alignment": "staggered (type II), with the lower conduction edge in KSmS₂ and the higher valence edge in CuBSe₂"}, "standard_errors": {}, "definitions": {"valence_offset_eV": "The film's valence edge less the substrate's.", "conduction_offset_eV": "The film's conduction edge less the substrate's.", "work_of_separation_J_per_m2": "The energy to part the interface into two relaxed slabs, with the film still strained.", "shortest_distance_across_A": "The shortest distance between an atom of the substrate and one of the film.", "interface_dipole_eV": "How far joining raises the film's levels against the substrate's, from where a common vacuum level puts them."}, "search": ["the learned potential PET-MAD, with D3's dispersion, relaxed 32 placings, and has a work of separation of 0.45 J/m² for this one", "CuBSe₂ ends, before relaxing and in one cell of its face, in CuBSe, Se at 0.3 Å, CuBSe at 2.0 Å, Se at 2.2 Å", "KSmS₂ ends, before relaxing and in one cell of its face, in KSmS, S at 0.3 Å, KSmS at 3.1 Å", "the potential has no spin, and was given Y in place of Sm"], "other_endings": [], "bonding": "shortest distance across 1.82 Å (S–B, the film's atom first); contacts within 1.17 times their covalent radii and 0.7 Å of both atoms' shortest: S–B 0.9 per nm² at 1.82 Å, S–Cu 0.9 per nm² at 2.27 Å, Sm–Se 2.8 per nm² at 3.05–3.17 Å, K–Se 2.8 per nm² at 3.18–3.39 Å, K–Cu 1.9 per nm² at 3.37–3.67 Å", "structure": {"cell_A": [[-7.628, 5.899, 0.0], [-3.029, -11.799, 0.0], [0.0, 0.0, 51.2]], "symbols": "Se Cu B Se Se Cu B Se Se Cu B Se Se Cu B Se Se Cu B Se Se Cu B Se Se Cu B Se Se Cu B Se Se Cu B Se Se Cu B Se Se Cu B Se Se Cu B Se Se Cu B Se Se Cu B Se Se Cu B Se Se Cu B Se Se Cu B Se Se Cu B Se Se Cu B Se Se Cu B Se Se Cu B Se Se Cu B Se Se Cu B Se Se Cu B Se Se Cu B Se Se Cu B Se Se Cu B Se Se Cu B Se Se Cu B Se Se Cu B Se S K Sm S S K Sm S S K Sm S S K Sm S S K Sm S S K Sm S S K Sm S S K Sm S S K Sm S S K Sm S S K Sm S S K Sm S S K Sm S S K Sm S S K Sm S S K Sm S S K Sm S S K Sm S S K Sm S S K Sm S S K Sm S", "substrate_atoms": 120, "positions_from_the_learned_potential_A": [[-6.96, 0.95, 6.56], [-8.76, -0.19, 7.49], [-6.63, 2.56, 7.56], [-3.24, -2.5, 7.22], [-7.85, 3.62, 8.76], [-6.22, 0.22, 8.73], [-2.2, -2.96, 8.94], [-2.38, -5.03, 9.14], [-3.1, -2.08, 10.64], [-6.83, 2.96, 10.82], [-1.52, -5.9, 10.82], [-7.16, 0.61, 10.95], [-2.57, -5.3, 12.49], [-2.28, -2.95, 12.67], [-6.1, 0.0, 12.67], [-7.71, 3.82, 12.84], [-6.94, 0.87, 14.36], [-1.51, -5.9, 14.53], [-6.86, 2.95, 14.53], [-3.34, -2.35, 14.7], [-7.92, 3.55, 16.22], [-6.1, 0.0, 16.4], [-2.28, -2.95, 16.4], [-2.36, -5.03, 16.57], [-3.13, -2.08, 18.09], [-6.86, 2.95, 18.26], [-1.51, -5.9, 18.26], [-7.15, 0.6, 18.43], [-2.6, -5.25, 19.92], [-2.38, -2.86, 20.25], [-6.08, 0.01, 20.08], [-7.73, 3.8, 20.35], [-6.93, 0.88, 21.77], [-1.55, -5.81, 21.93], [-6.8, 2.93, 22.02], [-3.34, -2.35, 22.35], [-7.7, 3.47, 23.9], [-3.96, -6.09, 23.29], [-1.42, -3.65, 24.76], [-1.88, -5.47, 24.23], [-3.9, -10.85, 6.56], [-2.67, -0.19, 7.49], [-3.56, -9.24, 7.56], [-4.77, 3.39, 7.22], [-4.79, -8.18, 8.76], [-3.16, -11.58, 8.73], [-6.76, -8.86, 8.94], [-3.91, 0.87, 9.14], [-7.66, -7.98, 10.64], [-3.76, -8.84, 10.82], [-3.05, -0.0, 10.82], [-1.06, 0.61, 10.95], [-4.11, 0.6, 12.49], [-3.81, 2.95, 12.67], [-3.03, -11.8, 12.67], [-4.64, -7.98, 12.84], [-3.88, -10.93, 14.36], [-3.05, 0.0, 14.53], [-3.8, -8.85, 14.53], [-4.87, 3.55, 14.7], [-4.85, -8.25, 16.22], [-0.0, 0.0, 16.4], [-3.81, 2.95, 16.4], [-3.9, 0.87, 16.57], [-7.69, -7.98, 18.09], [-3.8, -8.85, 18.26], [-3.05, 0.0, 18.26], [-1.06, 0.6, 18.43], [-4.1, 0.61, 19.95], [-6.82, -8.85, 20.11], [-0.03, -0.03, 20.17], [-4.62, -8.01, 20.28], [-3.86, -11.0, 21.91], [-3.13, 0.01, 22.09], [-3.74, -8.93, 21.96], [-4.85, 3.68, 22.12], [-4.77, -8.36, 23.67], [-5.68, -0.22, 23.38], [-3.61, 2.68, 23.28], [-3.9, 1.02, 24.18], [-5.43, -4.95, 6.56], [-7.23, -6.09, 7.49], [-5.09, -3.34, 7.56], [-9.34, -2.5, 7.22], [-6.32, -2.28, 8.76], [-4.69, -5.68, 8.73], [-8.3, -2.96, 8.94], [-8.48, -5.03, 9.14], [-9.19, -2.08, 10.64], [-5.29, -2.94, 10.82], [-7.62, -5.9, 10.82], [-5.62, -5.29, 10.95], [-8.67, -5.3, 12.49], [-8.38, -2.95, 12.67], [-4.56, -5.9, 12.67], [-6.18, -2.08, 12.84], [-5.41, -5.03, 14.36], [-7.61, -5.9, 14.53], [-5.33, -2.95, 14.53], [-9.44, -2.35, 14.7], [-6.39, -2.35, 16.22], [-4.56, -5.9, 16.4], [-8.38, -2.95, 16.4], [-8.46, -5.03, 16.57], [-9.22, -2.08, 18.09], [-5.33, -2.95, 18.26], [-7.61, -5.9, 18.26], [-5.62, -5.3, 18.43], [-8.69, -5.31, 19.96], [-8.32, -2.98, 20.05], [-4.57, -5.92, 20.11], [-6.17, -2.06, 20.26], [-5.35, -5.01, 21.79], [-7.6, -5.69, 22.04], [-5.21, -2.86, 21.92], [-9.41, -2.32, 22.06], [-6.32, -2.5, 23.65], [-3.13, -11.71, 24.31], [-8.18, -3.25, 23.27], [-8.47, -4.94, 24.17], [-4.2, -3.4, 44.64], [-1.16, -1.97, 44.62], [-4.38, 2.92, 44.27], [-6.76, 1.41, 44.31], [-5.54, -0.99, 41.64], [-3.53, -3.49, 41.58], [-6.9, 1.44, 41.57], [-0.58, -2.05, 41.4], [-6.92, 1.4, 38.79], [-3.93, 2.9, 38.64], [-0.61, -2.02, 38.64], [-2.95, -3.47, 38.5], [-1.72, -6.03, 35.8], [-6.36, 1.37, 35.66], [-3.05, -3.55, 35.66], [-6.4, -8.93, 35.51], [-3.15, -3.62, 32.82], [-7.79, 3.78, 32.67], [-6.5, -9.01, 32.67], [-5.81, 1.34, 32.52], [-4.53, -1.1, 29.9], [-2.6, -3.59, 29.7], [-5.87, 1.3, 29.75], [-7.19, 3.75, 29.59], [-6.05, 1.29, 27.05], [-5.82, -9.08, 26.78], [-8.32, -0.31, 26.95], [-1.87, -3.33, 26.5], [-5.21, -7.34, 44.64], [-2.17, -5.91, 44.62], [-5.39, -1.02, 44.27], [-7.77, -2.52, 44.31], [-6.55, -4.93, 41.64], [-4.54, -7.42, 41.58], [-7.91, -2.5, 41.57], [-1.59, -5.98, 41.4], [-7.93, -2.53, 38.79], [-4.93, -1.04, 38.64], [-1.62, -5.96, 38.64], [-3.96, -7.4, 38.5], [-2.73, -9.96, 35.8], [-7.37, -2.56, 35.66], [-4.06, -7.48, 35.66], [-4.38, -1.06, 35.51], [-4.16, -7.55, 32.82], [-8.8, -0.16, 32.67], [-4.48, -1.14, 32.67], [-6.82, -2.59, 32.52], [-5.51, -5.03, 29.92], [-3.57, -7.54, 29.78], [-6.85, -2.63, 29.78], [-8.24, -0.18, 29.63], [-6.93, -2.57, 27.06], [-4.12, -1.11, 26.53], [-9.23, -4.1, 26.93], [-2.9, -7.68, 26.84], [-3.19, 0.53, 44.64], [-3.18, -9.84, 44.62], [-6.4, -4.95, 44.27], [-8.78, -6.45, 44.31], [-4.53, 2.94, 41.64], [-2.52, 0.45, 41.58], [-8.92, -6.43, 41.57], [-2.6, -9.91, 41.4], [-8.93, -6.47, 38.79], [-5.94, -4.97, 38.64], [-2.63, -9.89, 38.64], [-1.94, 0.46, 38.5], [-0.71, -2.09, 35.8], [-8.38, -6.5, 35.66], [-2.04, 0.38, 35.66], [-5.39, -5.0, 35.51], [-2.14, 0.31, 32.82], [-9.81, -4.09, 32.67], [-5.49, -5.08, 32.67], [-7.82, -6.52, 32.52], [-6.54, -9.0, 29.93], [-1.55, 0.32, 29.67], [-7.82, -6.56, 29.78], [-9.19, -4.17, 29.64], [-7.8, -6.58, 27.09], [-5.15, -5.11, 26.2], [-7.01, 3.82, 26.91], [-0.77, 0.24, 26.49]], "relaxed_positions_A": [[-6.96, 0.95, 6.56], [-8.76, -0.19, 7.49], [-6.63, 2.56, 7.56], [-3.24, -2.5, 7.22], [-7.85, 3.62, 8.76], [-6.22, 0.22, 8.73], [-2.2, -2.96, 8.94], [-2.38, -5.03, 9.14], [-3.1, -2.08, 10.64], [-6.83, 2.96, 10.82], [-1.52, -5.9, 10.82], [-7.16, 0.61, 10.95], [-2.57, -5.3, 12.49], [-2.28, -2.95, 12.67], [-6.1, 0.0, 12.67], [-7.71, 3.82, 12.84], [-6.94, 0.87, 14.36], [-1.51, -5.9, 14.53], [-6.86, 2.95, 14.53], [-3.34, -2.35, 14.7], [-7.92, 3.55, 16.22], [-6.1, 0.0, 16.4], [-2.28, -2.95, 16.4], [-2.36, -5.03, 16.57], [-3.13, -2.08, 18.09], [-6.86, 2.95, 18.26], [-1.51, -5.9, 18.26], [-7.15, 0.6, 18.43], [-2.6, -5.26, 19.93], [-2.37, -2.88, 20.24], [-6.08, 0.0, 20.08], [-7.73, 3.79, 20.34], [-6.94, 0.86, 21.77], [-1.56, -5.82, 21.93], [-6.8, 2.91, 22.01], [-3.34, -2.32, 22.33], [-7.73, 3.46, 23.88], [-3.97, -6.11, 23.27], [-1.44, -3.65, 24.78], [-1.93, -5.45, 24.22], [-3.9, -10.85, 6.56], [-2.67, -0.19, 7.49], [-3.56, -9.24, 7.56], [-4.77, 3.39, 7.22], [-4.79, -8.18, 8.76], [-3.16, -11.58, 8.73], [-6.76, -8.86, 8.94], [-3.91, 0.87, 9.14], [-7.66, -7.98, 10.64], [-3.76, -8.84, 10.82], [-3.05, -0.0, 10.82], [-1.06, 0.61, 10.95], [-4.11, 0.6, 12.49], [-3.81, 2.95, 12.67], [-3.03, -11.8, 12.67], [-4.64, -7.98, 12.84], [-3.88, -10.93, 14.36], [-3.05, 0.0, 14.53], [-3.8, -8.85, 14.53], [-4.87, 3.55, 14.7], [-4.85, -8.25, 16.22], [0.0, 0.0, 16.4], [-3.81, 2.95, 16.4], [-3.9, 0.87, 16.57], [-7.69, -7.98, 18.09], [-3.8, -8.85, 18.26], [-3.05, 0.0, 18.26], [-1.06, 0.6, 18.43], [-4.09, 0.61, 19.96], [-6.82, -8.85, 20.1], [-0.03, -0.04, 20.16], [-4.63, -8.02, 20.28], [-3.85, -11.01, 21.9], [-3.14, 0.06, 22.13], [-3.74, -8.95, 21.94], [-4.86, 3.64, 22.12], [-4.77, -8.39, 23.65], [-5.73, -0.23, 23.43], [-3.59, 2.61, 23.25], [-3.92, 0.98, 24.21], [-5.43, -4.95, 6.56], [-7.23, -6.09, 7.49], [-5.09, -3.34, 7.56], [-9.34, -2.5, 7.22], [-6.32, -2.28, 8.76], [-4.69, -5.68, 8.73], [-8.3, -2.96, 8.94], [-8.48, -5.03, 9.14], [-9.19, -2.08, 10.64], [-5.29, -2.94, 10.82], [-7.62, -5.9, 10.82], [-5.62, -5.29, 10.95], [-8.67, -5.3, 12.49], [-8.38, -2.95, 12.67], [-4.56, -5.9, 12.67], [-6.18, -2.08, 12.84], [-5.41, -5.03, 14.36], [-7.61, -5.9, 14.53], [-5.33, -2.95, 14.53], [-9.44, -2.35, 14.7], [-6.39, -2.35, 16.22], [-4.56, -5.9, 16.4], [-8.38, -2.95, 16.4], [-8.46, -5.03, 16.57], [-9.22, -2.08, 18.09], [-5.33, -2.95, 18.26], [-7.61, -5.9, 18.26], [-5.62, -5.3, 18.43], [-8.68, -5.32, 19.96], [-8.32, -2.97, 20.06], [-4.57, -5.93, 20.11], [-6.17, -2.06, 20.26], [-5.36, -5.0, 21.78], [-7.6, -5.74, 22.07], [-5.22, -2.85, 21.92], [-9.41, -2.34, 22.07], [-6.33, -2.52, 23.65], [-3.07, -11.74, 24.44], [-8.17, -3.3, 23.26], [-8.45, -4.98, 24.17], [-4.11, -3.4, 44.78], [-1.06, -1.97, 44.76], [-4.29, 2.92, 44.41], [-6.67, 1.41, 44.45], [-5.44, -0.99, 41.78], [-3.44, -3.49, 41.71], [-6.8, 1.44, 41.7], [-0.49, -2.05, 41.54], [-6.82, 1.4, 38.93], [-3.83, 2.9, 38.78], [-0.52, -2.02, 38.78], [-2.85, -3.47, 38.63], [-1.63, -6.03, 35.94], [-6.27, 1.37, 35.79], [-2.95, -3.55, 35.79], [-6.3, -8.93, 35.65], [-3.06, -3.62, 32.96], [-7.69, 3.78, 32.81], [-6.4, -9.01, 32.81], [-5.71, 1.34, 32.66], [-4.42, -1.11, 29.96], [-2.55, -3.59, 29.8], [-5.8, 1.31, 29.83], [-7.19, 3.76, 29.67], [-5.97, 1.29, 27.07], [-5.86, -9.06, 26.79], [-8.33, -0.27, 26.97], [-1.9, -3.35, 26.51], [-5.12, -7.34, 44.78], [-2.07, -5.91, 44.76], [-5.3, -1.02, 44.41], [-7.67, -2.52, 44.45], [-6.45, -4.93, 41.78], [-4.44, -7.42, 41.71], [-7.81, -2.5, 41.7], [-1.5, -5.98, 41.54], [-7.83, -2.53, 38.93], [-4.84, -1.04, 38.78], [-1.53, -5.96, 38.78], [-3.86, -7.4, 38.63], [-2.64, -9.96, 35.94], [-7.28, -2.56, 35.79], [-3.96, -7.48, 35.79], [-4.28, -1.06, 35.65], [-4.07, -7.55, 32.96], [-8.7, -0.16, 32.81], [-4.38, -1.14, 32.81], [-6.72, -2.59, 32.66], [-5.41, -5.02, 29.98], [-3.54, -7.54, 29.88], [-6.8, -2.62, 29.85], [-8.24, -0.16, 29.71], [-6.91, -2.56, 27.08], [-4.08, -1.12, 26.59], [-9.27, -4.08, 26.97], [-2.98, -7.63, 26.9], [-3.1, 0.53, 44.78], [-3.08, -9.84, 44.76], [-6.31, -4.95, 44.41], [-8.68, -6.45, 44.45], [-4.43, 2.94, 41.78], [-2.43, 0.45, 41.71], [-8.82, -6.43, 41.7], [-2.51, -9.91, 41.54], [-8.84, -6.47, 38.93], [-5.85, -4.97, 38.78], [-2.54, -9.89, 38.78], [-1.84, 0.46, 38.63], [-0.62, -2.09, 35.94], [-8.29, -6.5, 35.79], [-1.95, 0.38, 35.79], [-5.29, -5.0, 35.65], [-2.05, 0.31, 32.96], [-9.71, -4.09, 32.81], [-5.39, -5.08, 32.81], [-7.73, -6.52, 32.66], [-6.44, -9.01, 29.99], [-1.5, 0.33, 29.76], [-7.76, -6.55, 29.86], [-9.2, -4.15, 29.72], [-7.76, -6.56, 27.12], [-5.08, -5.1, 26.29], [-7.0, 3.83, 26.95], [-0.87, 0.25, 26.55]], "largest_force_eV_per_A": 0.025}, "notes_on_the_results": {"warnings": ["In the slab of KSmS₂, the elements' potentials have shifted from the bulk's by amounts that differ by 0.29 eV, and their mean places its edges.", "The joined cell has rearranged, moving an atom of B in CuBSe₂ by 1.4 Å, and another search could end elsewhere."]}, "run_times": ["structure search with the learned potential PET-MAD and D3 (204 atoms): 443 s on 16 vCPUs (AMD EPYC).", "r²SCAN+rVV10 potentials and edges of a bulk crystal in our DFT code, 2 runs (4 to 8 atoms): 5 to 9 s each on 16 vCPUs (AMD EPYC).", "HSE06 band edges of a bulk crystal in our DFT code (8 atoms): 15 s on 16 vCPUs (AMD EPYC).", "HSE06 band edges of a bulk crystal in our DFT code (4 atoms): 26 s on 16 vCPUs (Intel Xeon).", "r²SCAN+rVV10 relaxation of a slab in our DFT code, 3 runs (84 to 204 atoms): 107 to 1,009 s each on 16 vCPUs (AMD EPYC, Intel Xeon).", "r²SCAN+rVV10 single point of a slab in our DFT code, 3 runs (84 to 204 atoms): 50 to 734 s each on 16 vCPUs (AMD EPYC, Intel Xeon)."]}